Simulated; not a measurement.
{"material": "amorphous Ge₃₇Se₄₄.₁Te₁₈.₉", "family": "chalcogenide glasses", "design": {"Ge": 37, "As": 0, "Sb": 0, "Si": 0, "Ga": 0, "chalcogens": {"Se": 70, "Te": 30}}, "nominal_atomic_percent": {"Ge": 37, "Se": 44.1, "Te": 18.9}, "method": "One small cell of this glass, which a learned potential quenched from the melt. r²SCAN-D3 in the DFT code relaxed the atoms without spin, in a cell whose volume the potential had set, and HSE06 was run on the result. A gap lies between a cell's highest filled and lowest empty levels at Γ. The gap without tail states leaves about four orbitals per hundred atoms out of each band. The formation energy is from the elements' crystals, with no correction. The quench is many orders of magnitude faster than any real melt's, and the glass has no hydrogen or pores, so a deposited film may be denser or lighter. This composition may crystallise or unmix when it is really melted. In tests r²SCAN-D3 lowered the potential's resting cells by 20 to 75 meV/atom, so the potential's structures are approximate.", "check_against_measurements": "None of these values has been checked against measurements.", "atoms_in_the_cell": {"Ge": 29, "Se": 35, "Te": 15}, "shows_crystalline_order": false, "formation_energy_ev_per_atom": -0.115, "r2scan_gap_ev": 0.582, "r2scan_gap_without_tail_states_ev": 1.289, "hse06_gap_ev": 0.874, "hse06_gap_without_tail_states_ev": 1.711, "relaxation": {"converged": true, "steps": 20, "energy_change_ev": -2.501, "largest_force_left_ev_per_angstrom": 0.052}, "structure_from_the_learned_potential": {"cubic_cell_side_angstrom": 13.529, "positions_angstrom": {"Ge": [[11.085, 10.774, 1.755], [4.023, 0.497, 13.105], [2.116, 6.498, 0.021], [1.763, 9.892, 6.696], [3.347, 13.358, 9.211], [7.838, 4.998, 6.112], [2.269, 9.981, 10.413], [5.16, 8.338, 12.132], [10.419, 5.984, 8.26], [12.63, 10.88, 8.475], [9.345, 11.659, 0.252], [7.058, 12.073, 1.37], [12.516, 4.65, 10.713], [7.144, 12.526, 8.552], [9.259, 9.181, 4.163], [4.863, 7.072, 2.398], [4.629, 0.45, 3.629], [10.819, 3.62, 7.867], [12.589, 7.305, 2.205], [3.826, 1.62, 6.413], [2.634, 5.561, 11.152], [0.223, 0.459, 1.781], [6.295, 11.072, 5.186], [10.182, 11.517, 10.207], [5.101, 3.356, 12.752], [1.994, 7.228, 4.112], [9.837, 1.182, 1.726], [10.315, 3.786, 3.854], [12.92, 5.525, 5.696]], "Se": [[9.611, 3.494, 1.509], [4.44, 3.862, 7.278], [8.795, 13.417, 10.003], [7.855, 0.371, 2.8], [3.372, 11.07, 8.412], [8.888, 5.814, 4.176], [8.072, 6.418, 8.03], [0.231, 8.75, 3.663], [2.686, 1.792, 4.244], [3.24, 2.581, 0.482], [3.929, 8.545, 4.188], [4.172, 12.107, 5.216], [0.516, 8.966, 8.835], [2.468, 13.268, 11.434], [11.557, 7.266, 6.593], [11.704, 0.797, 3.166], [12.454, 12.26, 10.4], [9.545, 10.091, 11.989], [7.032, 10.15, 3.048], [11.386, 2.66, 9.969], [11.047, 6.531, 10.489], [12.615, 5.11, 3.281], [13.439, 7.464, 13.497], [12.696, 3.285, 6.454], [3.629, 8.45, 0.494], [5.528, 0.73, 8.923], [1.956, 1.219, 7.947], [6.358, 5.029, 0.398], [10.643, 11.218, 4.026], [0.961, 5.027, 9.459], [6.209, 1.248, 12.527], [4.371, 3.963, 10.603], [10.383, 10.153, 8.26], [1.646, 6.119, 6.166], [10.009, 0.291, 13.053]], "Te": [[6.162, 8.935, 6.622], [13.449, 11.405, 0.938], [5.404, 4.797, 5.166], [7.235, 6.749, 12.249], [3.811, 7.658, 9.945], [0.072, 11.944, 6.387], [13.115, 1.497, 12.876], [8.672, 2.617, 6.808], [4.078, 12.251, 1.466], [8.068, 12.673, 6.149], [10.187, 8.206, 1.694], [13.075, 4.193, 13.241], [6.767, 10.021, 9.246], [5.743, 10.869, 11.855], [2.635, 5.319, 2.384]]}}, "structure_relaxed_by_dft": {"cubic_cell_side_angstrom": 13.529, "positions_angstrom": {"Ge": [[11.028, 10.747, 1.908], [3.855, 0.533, 13.056], [2.17, 6.298, 0.065], [2.122, 10.066, 6.707], [3.366, 13.459, 9.165], [8.022, 5.045, 6.326], [2.021, 10.002, 10.488], [5.291, 8.355, 12.079], [10.593, 6.061, 8.473], [12.671, 10.821, 8.215], [9.203, 11.642, 0.368], [6.768, 12.357, 1.102], [12.628, 4.635, 10.99], [7.284, 12.491, 8.205], [8.694, 8.915, 3.775], [4.941, 7.27, 2.443], [3.82, 0.404, 3.349], [10.965, 3.657, 8.124], [12.498, 7.218, 2.319], [4.448, 1.619, 6.503], [2.771, 5.599, 11.173], [13.403, 0.318, 2.156], [6.097, 11.223, 4.906], [10.318, 11.562, 10.113], [5.167, 3.301, 12.815], [1.93, 7.364, 4.072], [9.692, 1.228, 1.733], [10.237, 3.775, 3.884], [13.028, 5.542, 5.777]], "Se": [[9.703, 3.562, 1.496], [4.337, 3.951, 7.289], [8.826, 13.394, 9.809], [7.611, 0.608, 2.737], [3.408, 11.112, 8.696], [8.937, 5.848, 4.3], [8.278, 6.496, 8.244], [13.44, 8.625, 3.951], [1.447, 1.084, 3.74], [3.349, 2.622, 0.622], [3.702, 8.814, 3.948], [3.891, 12.039, 5.163], [0.566, 8.938, 8.714], [2.311, 0.258, 11.264], [11.661, 7.237, 6.693], [11.337, 0.502, 3.337], [12.578, 12.351, 10.044], [9.918, 10.24, 12.025], [6.63, 10.342, 2.7], [11.494, 2.691, 10.218], [11.252, 6.589, 10.698], [12.574, 5.013, 3.387], [0.077, 7.499, 0.173], [12.873, 3.383, 6.712], [3.725, 8.305, 0.375], [5.612, 0.712, 8.776], [2.224, 1.226, 7.644], [6.245, 5.019, 0.558], [10.463, 10.523, 4.254], [1.088, 4.861, 9.669], [6.099, 1.113, 12.422], [4.543, 4.067, 10.679], [10.376, 10.131, 8.206], [1.802, 6.046, 6.039], [9.992, 0.259, 13.158]], "Te": [[6.842, 9.079, 6.156], [0.178, 11.417, 1.256], [5.663, 4.861, 5.351], [7.268, 6.675, 12.491], [3.765, 7.743, 9.988], [0.16, 11.778, 6.091], [13.488, 1.395, 13.313], [8.81, 2.675, 7.126], [3.532, 12.134, 1.233], [7.813, 13.038, 5.668], [10.318, 8.067, 1.296], [13.301, 4.196, 13.486], [6.844, 9.998, 8.922], [5.986, 10.766, 11.819], [2.744, 5.372, 2.492]]}}, "run_times": ["a learned potential's quench at 0.5 K/ps in LAMMPS, 4 melts to a run, 4 runs (399 to 401 atoms): 4,554 to 7,206 s each on 4 vCPUs (AMD EPYC, Intel Xeon).", "a learned potential's quench of 6 small cells in LAMMPS (79 atoms): 229 s on 4 vCPUs (AMD EPYC).", "r²SCAN-D3 relaxation, 6 runs (79 to 80 atoms): 132 to 393 s each on 16 vCPUs (AMD EPYC).", "r²SCAN-D3 single point, 6 runs (79 to 80 atoms): 10 to 17 s each on 16 vCPUs (AMD EPYC, Intel Xeon).", "HSE06 single point, 6 runs (79 to 80 atoms): 30 to 57 s each on 16 vCPUs (AMD EPYC, Intel Xeon)."]}